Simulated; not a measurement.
{"formula": "VGe2", "space_group": "P6_422", "property": "Bader charges", "method": {"name": "r²SCAN, with Bader's analysis of the density", "program": "our DFT code", "known_error": "In our tests on over 100 crystals, our DFT code's and VASP's mean charges of an element differed by 0.01 e in the median, and by about 0.3 e at most, in perchlorates, where our DFT code's match a calculation with all the electrons."}, "notes": ["A Bader charge is not an oxidation state: in a salt it's usually smaller, and in an alloy it also counts how the atoms share the space.", "Our own script averages the atoms' charges, and gives any maximum of the density on a bond between two like atoms of a non-metal or metalloid to those atoms.", "Electrons between the atoms, as in an electride, count as an atom's unless the density has a maximum there."], "caution": "The crystal's structure or ground state is in some doubt; see the notes after the results.", "values": {"mean_charges_e": {"V": 0.95, "Ge": -0.47}, "mean_basin_volumes_Å3": {"V": 10.7, "Ge": 16.3}}, "structure": {"cell": {"a": 4.775, "c": 6.582}, "sites": [["V", "3c", 0.5, 0, 0], ["Ge", "6i", 0.1662, 0.3324, 0]], "relaxed_in": "r²SCAN", "starting_structure": "a guess, made by putting other elements into another crystal's structure, and relaxing or resizing it with learned potentials"}, "ground_state": {"method": "r²SCAN", "program": "our DFT code", "energy_above_hull_meV_per_atom": 95, "magnetic_order": "ferromagnetic"}, "notes_on_the_results": {"notes": ["The remaining notes are on the crystal's structure and ground state.", "Learned potentials relaxed some other structures of this formula and put them higher, and DFT didn't calculate them, so one may still be lower.", "DFT often gives a metal weak moments that the real one lacks, so this one's may not be real."]}, "run_times": {"this_property": ["Our DFT code, r²SCAN single point with Bader charges (9 atoms, 864 k-points, spin-polarised): 1.9 min on 4 vCPUs (AMD EPYC)."]}}